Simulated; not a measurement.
{"formula": "CuSiAsS", "space_group": "R3m", "property": "Seebeck coefficient against doping and temperature", "of": {"carriers": "holes"}, "method": {"name": "Boltzmann equation at a constant relaxation time, on r²SCAN's bands with spin–orbit coupling", "program": "The DFT code and BoltzTraP2 26.3.1", "known_error": "In our tests on 18 doped crystals with gaps under 1 eV in r²SCAN, it missed 76 measured coefficients by 24 μV/K in the median, and nine in ten by under 100."}, "notes": ["BoltzTraP2 interpolated the bands from 541 k-points that symmetry leaves distinct, and misses further points near the edges by about 1 meV.", "The undoped values hang on the gap, and the coefficient above all on the assumption that electrons and holes have the same relaxation time. At 300 K they hold only for a perfect crystal, since a real one's defects can outnumber so few carriers.", "Each mass is that of one parabolic band with as many holes and the same conductivity or Seebeck coefficient. Those are of the holes alone, and count the undoped crystal's own among them.", "The values without an axis are for grains of all orientations side by side.", "While one sign of carrier conducts, the coefficient depends on how the relaxation time changes with energy, and not on its length. The second set of values has scattering in proportion to the density of states, which in doped crystals missed measurements by more, nearly always falling short, and sometimes had the wrong sign.", "The highest power factor is sought among the dopings of 10¹⁷ to 10²¹ per cm³ that give the coefficient the carriers' own sign, and leave the Fermi level within 0.5 eV of the gap.", "Doping only moves the Fermi level in the static crystal's bands, which is crude at 10²¹ per cm³. Phonon drag and polarons are left out, and whether the crystal can be so doped or so heated isn't calculated.", "The remaining notes are on the crystal's structure and ground state.", "r²SCAN puts Cu's and Ag's filled d levels too high, so such a compound's gap is typically 0.6 to 1.1 eV too narrow, and can close."], "caution": "Some of these results are doubtful; see the notes after them.", "values": {"net_doping_per_cm3": [1e+18, 1e+19, 1e+20, 1e+21], "seebeck_coefficient_microvolt_per_K": {"300 K": [533, 338, 155, 41], "600 K": [-105, 325, 233, 80], "900 K": [-161, -66, 243, 115]}, "seebeck_coefficient_with_scattering_by_density_of_states_microvolt_per_K": {"300 K": [471, 280, 112, 13], "600 K": [-206, 224, 179, 35], "900 K": [-190, -132, 168, 61]}, "seebeck_coefficient_by_axis_microvolt_per_K": {"a": {"300 K": [534, 339, 155, 42], "600 K": [-105, 327, 233, 82], "900 K": [-168, -73, 244, 117]}, "c": {"300 K": [529, 334, 153, 36], "600 K": [-107, 317, 228, 68], "900 K": [-113, -25, 238, 98]}}, "conductivity_over_relaxation_time_1e18_per_ohm_m_s": {"300 K": [0.043, 0.43, 4.2, 34], "600 K": [0.27, 0.46, 3.9, 32], "900 K": [1.8, 1.7, 3.8, 30]}, "conductivity_over_relaxation_time_by_axis_1e18_per_ohm_m_s": {"a": {"300 K": [0.055, 0.55, 5.4, 43], "600 K": [0.34, 0.58, 5.0, 41], "900 K": [2.3, 2.2, 4.9, 39]}, "c": {"300 K": [0.02, 0.2, 1.9, 15], "600 K": [0.13, 0.21, 1.7, 13], "900 K": [0.73, 0.69, 1.6, 12]}}, "undoped_seebeck_coefficient_microvolt_per_K": {"300 K": -310, "600 K": -196, "900 K": -171}, "undoped_seebeck_coefficient_with_scattering_by_density_of_states_microvolt_per_K": {"300 K": -456, "600 K": -263, "900 K": -196}, "undoped_seebeck_coefficient_by_axis_microvolt_per_K": {"a": {"300 K": -294, "600 K": -197, "900 K": -178}, "c": {"300 K": -382, "600 K": -192, "900 K": -122}}, "undoped_conductivity_over_relaxation_time_1e18_per_ohm_m_s": {"300 K": 0.0025, "600 K": 0.29, "900 K": 1.8}, "undoped_conductivity_over_relaxation_time_by_axis_1e18_per_ohm_m_s": {"a": {"300 K": 0.0031, "600 K": 0.37, "900 K": 2.4}, "c": {"300 K": 0.0014, "600 K": 0.14, "900 K": 0.74}}, "undoped_carriers_of_each_sign_per_cm3": {"300 K": 1.7e+16, "600 K": 2.1e+18, "900 K": 1.5e+19}, "fermi_level_below_the_valence_band_top_eV": {"300 K": [-0.09, -0.03, 0.05, 0.24], "600 K": [-0.19, -0.12, 0.01, 0.23], "900 K": [-0.21, -0.18, -0.05, 0.2]}, "conductivity_mass_in_electron_masses": {"300 K": [0.65, 0.65, 0.66, 0.84], "600 K": [0.71, 0.71, 0.72, 0.88], "900 K": [0.78, 0.78, 0.8, 0.95]}, "seebeck_mass_in_electron_masses": {"300 K": [1.4, 1.4, 1.4, 1.4], "600 K": [1.4, 1.4, 1.4, 1.4], "900 K": [1.4, 1.4, 1.4, 1.4]}, "highest_power_factor_over_relaxation_time_1e10_W_per_m_K2_s": {"300 K": 10, "600 K": 25, "900 K": 41}, "doping_at_that_power_factor_per_cm3": {"300 K": 1e+20, "600 K": 3e+20, "900 K": 6e+20}, "seebeck_coefficient_at_that_power_factor_microvolt_per_K": {"300 K": 141, "600 K": 147, "900 K": 148}, "gap_of_these_bands_eV": 0.38}, "structure": {"cell": {"a": 3.774, "c": 18.503}, "sites": [["Cu", "3a", 0, 0, 0], ["Si", "3a", 0, 0, 0.4824], ["As", "3a", 0, 0, 0.8708], ["S", "3a", 0, 0, 0.3686]], "relaxed_in": "r²SCAN", "starting_structure": "a guess, made by putting other elements into another crystal's structure, and relaxing or resizing it with learned potentials"}, "ground_state": {"method": "r²SCAN", "program": "dft", "energy_above_hull_meV_per_atom": 0, "magnetic_order": "none"}, "notes_on_the_results": {"notes": ["The undoped crystal's own electrons and holes change the coefficient by 10 μV/K or more up to 10¹⁹ per cm³ at 600 K and up to 10²⁰ at 900 K, and the second set's often at heavier doping and lower temperature too. Those values, of which some even have their sign reversed, hang on the gap, and on giving electrons and holes the same relaxation time. r²SCAN usually makes a gap too narrow. HSE06 gives these bands a gap of 0.99 eV.", "The bands have a gap of 0.38 eV, against a gap of 0.39 eV without spin–orbit coupling.", "Within 0.3 eV of their top, the valence bands have maxima at Γ (one valley) and at Γ (one valley, 0.02 eV lower)."]}, "run_times": {"this_property": ["r²SCAN+SOC single point with band energies, 2 runs (4 atoms, 256 k-points): 21 s (bands at 58 k-points) and 25 s (bands at 85 k-points) on 4 vCPUs (AMD EPYC).", "r²SCAN+SOC single point with band energies, 2 runs (4 atoms, 256 k-points): 16 s (bands at 178 k-points) and 21 s (bands at 256 k-points) on 16 vCPUs (AMD EPYC).", "BoltzTraP2, band interpolation and Boltzmann transport (4 atoms, 10 bands, 541 irreducible k-points): 45 s on 4 vCPUs (AMD EPYC).", "BoltzTraP2, band interpolation and search for valleys (4 atoms, 10 bands, 541 irreducible k-points): 40 s on 4 vCPUs (AMD EPYC).", "Together these used 19 vCPU-minutes."]}}